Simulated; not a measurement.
{"subject": "a clean grain boundary", "material": "C (diamond)", "boundary": "Σ15 (5-12)[11-2] symmetric tilt boundary", "method": "Plane-wave PAW DFT in our DFT code, at 0 K, without vibrations or spin–orbit coupling. The cell is a periodic bicrystal of 124 atoms, with two equivalent boundaries about 10 Å apart. r²SCAN relaxed its atoms (to 0.01 eV/Å, from a shaken start in place of the program's test for saddles) and its third vector, with the other two held at r²SCAN's bulk lattice. The boundary's energy is the bicrystal's excess over the perfect crystal, on the same k-points in the plane. The work of separation is the energy to part one boundary into two faces in the same repeat, so it has no plastic work and no larger reconstruction. The faces are as the cut leaves them, and may keep part of the boundary. r²SCAN relaxed the faces on a coarser mesh, and their energy is on the bicrystal's. The values in HSE06 and PBEsol are single points on r²SCAN's structures, scaled evenly to each method's own bulk volume. The bicrystal's mesh has 12 k-points (8 in HSE06), a Gaussian smearing of 0.01 eV is extrapolated to none, and the smooth cutoff's middle is 450 eV in r²SCAN, 390 eV in HSE06 and 450 eV in PBEsol. The search for lower electronic states was on for these energies.", "search": "Potentials only proposed the structures. 3,023 trials, many with annealing, varied the grains' slide and the boundary's number of atoms, in repeats of up to 2 coincidence cells. Most ran on Tersoff's and Kumagai's potentials for silicon, scaled to this lattice, and the learned potential PET-MAD ranked the best. The first two searches, which were independent, ended on the same energy. r²SCAN relaxed 3 candidates, and this is the lowest that ended soundly, or the simplest within 0.003 J/m² plus 0.7% of it. The cut is the weakest that the potential found among 132 flat and wavy ones.", "lab_check": "Our energies of semiconductors' boundaries have no lab check, as we found no usable measurement in Si or Ge.", "our_tests": "These are of samples from all our crystals. Of 62 boundaries searched again, about three times as long and from other seeds, 4 fell by 3 to 5% in energy and no other by over 1%. In 30, grains 1.7 times as thick changed the energy by 1.3% on average (at most 6.5%), and the excess volume by 0.03 Å (10% of its mean). Relaxing 13 again, with no symmetry and the program's own tolerances and test for saddles, left 12 within 0.5%, while one grain of the other transformed. On six, VASP's r²SCAN was within 3% of our DFT code's in the work of separation, and in the energy within 4%, or 0.003 J/m² for a twin of 0.02.", "doubts": ["Its work of separation is an upper bound, as a larger repeat or a further search may find a weaker cut.", "Some of these results are doubtful; see the notes after them."], "geometry": {"relation": "The upper grain is the lower one turned by 180° about the boundary's normal.", "disorientation_deg": 48.2, "lower_grain's_directions": {"x": "[11-2]", "y": "[021]"}, "r²SCAN_lattice_constants_A": [3.56, 3.56, 3.56], "in_series": ["symmetric tilt about [11-2], at 78.5° (the tilt angle, which is 0° on (1-10))"]}, "boundary_energy_J_m2": {"r²SCAN": 4.534, "HSE06": 4.605, "PBEsol": 4.355}, "work_of_separation_J_m2": {"r²SCAN": 6.02, "HSE06": 6.4, "PBEsol": 6.15}, "agreement": "The methods agree on the sign of the boundary's energy, and span 6% of r²SCAN's value. The methods agree on the sign of the work of separation, and span 6% of r²SCAN's value.", "r²SCAN_plain_faces": {"about": "r²SCAN relaxed the perfect crystal's slab, 14 Å thick or more and in its smallest repeat, at the flat cut on this plane that the potential found weakest. Where the grains' planes differ, it's the mean of their two slabs. The work to those faces is the work of that cleaving less the boundary's energy.", "work_of_cleaving_the_perfect_crystal_J_m2": 10.69, "work_of_separation_to_those_faces_J_m2": 6.16}, "r²SCAN_form": {"about": "A bond joins atoms within 1.93 Å. An atom is disturbed if its nearest shells, of twelve or more atoms, lie, as a root mean square, over a tenth of the shortest bond from their places in either grain. A hole's radius is the distance from its middle to the nearest nucleus. Counts are for one boundary.", "excess_volume_A3_per_A2": 0.2, "repeat_in_coincidence_cells": 1, "repeat's_area_A2": 34.7, "the_boundary's_plane_is": "no mirror or glide plane", "disturbed_atoms_per_nm2": 95.1, "net_bonds_missing_per_nm2": 0.0, "bonds_cut_in_separation_per_nm2": 23.0, "shortest_distances_A": {"bicrystal": {"C–C": 1.43}, "bulk": {"C–C": 1.54}}, "roomiest_hole's_radius_A": {"bicrystal": 1.84, "bulk": 1.54}}, "r²SCAN_sites": {"about": "The 12 most disturbed of the boundary's unlike sites, and then the bulk's.", "columns": ["element", "height_over_the_boundary_A", "in_each_repeat", "bonds", "shortest_bond_A", "mean_bond_A", "voronoi_volume_A3", "bader_charge_e"], "rows": [["C", -0.59, 1, 4, 1.51, 1.56, 6.2, -0.01], ["C", 0.84, 1, 4, 1.6, 1.63, 6.8, -0.03], ["C", 0.77, 1, 4, 1.51, 1.56, 6.1, 0.01], ["C", -0.56, 1, 4, 1.46, 1.52, 5.8, -0.04], ["C", 0.58, 1, 4, 1.43, 1.53, 5.5, 0.01], ["C", 0.11, 1, 4, 1.5, 1.57, 6.0, -0.02], ["C", -0.77, 1, 4, 1.52, 1.59, 6.7, -0.04], ["C", -0.72, 1, 4, 1.47, 1.5, 5.4, -0.01], ["C", 0.92, 1, 4, 1.52, 1.58, 6.4, -0.03], ["C", -0.11, 1, 4, 1.51, 1.56, 6.0, 0.0], ["C", 0.79, 1, 4, 1.49, 1.51, 5.7, -0.02], ["C", 1.29, 1, 4, 1.52, 1.56, 6.0, -0.02], ["C", "bulk", null, 4, 1.54, 1.54, 5.6, 0.0]]}, "band_edges_eV": {"about": "The bicrystal's levels are of its sampled k-points alone, which can miss their extremes by tenths of an eV, and a level within about 0.05 eV of an edge can't be told from it. The grains' edges are the perfect crystal's, aligned by the potentials at the atoms in their middles, and where the grains differ, the edge nearer to midgap is taken, and their offset alone narrows the cell's gap. A level beyond its edge, or a gap wider than the crystal's, comes from that sampling or the thin grains, and means only that no level was found in the gap there.", "r²SCAN": {"gap": 4.45, "the_perfect_crystal's_gap": 4.36, "highest_filled_level_over_the_valence_edge": -0.26, "lowest_empty_level_over_the_conduction_edge": -0.18}, "HSE06": {"gap": 5.31, "the_perfect_crystal's_gap": 5.36, "highest_filled_level_over_the_valence_edge": -0.28, "lowest_empty_level_over_the_conduction_edge": -0.32}, "PBEsol": {"gap": 4.13, "the_perfect_crystal's_gap": 4.04, "highest_filled_level_over_the_valence_edge": -0.25, "lowest_empty_level_over_the_conduction_edge": -0.16}}, "r²SCAN_other_forms": [{"repeat_in_coincidence_cells": 1, "boundary_energy_J_m2": 4.912, "excess_volume_A3_per_A2": 0.18}, {"repeat_in_coincidence_cells": 1, "boundary_energy_J_m2": 4.965, "excess_volume_A3_per_A2": 0.18}], "r²SCAN_structure": {"about": "The relaxed bicrystal, in Cartesian Å. One boundary lies at z = 10.27, and the other at about 0.", "cell": [[4.36, 0.0, 0.0], [0.0, 7.96, 0.0], [0.0, 0.0, 20.544]], "atoms": ["C 3.86 6.96 0.11", "C 3.42 0.57 0.58", "C 2.49 3.64 0.77", "C 0.39 1.28 0.79", "C 2.08 5.25 0.84", "C 4.01 3.73 0.92", "C 1.20 0.10 1.27", "C 3.37 6.07 1.29", "C 0.37 2.52 1.62", "C 2.58 0.42 1.73", "C 4.15 4.90 1.88", "C 1.83 2.92 1.94", "C 1.20 5.24 2.20", "C 3.30 7.20 2.36", "C 0.43 7.62 2.58", "C 2.58 1.70 2.60", "C 4.03 2.10 2.93", "C 1.88 4.07 2.94", "C 1.18 6.44 3.21", "C 3.35 4.47 3.23", "C 0.42 0.89 3.56", "C 2.61 6.83 3.61", "C 1.86 1.30 3.90", "C 4.05 3.28 3.90", "C 3.34 5.63 4.22", "C 1.15 3.67 4.24", "C 0.43 6.04 4.53", "C 2.60 0.10 4.54", "C 4.05 0.49 4.87", "C 1.87 2.48 4.89", "C 1.15 4.85 5.20", "C 3.32 2.88 5.22", "C 0.43 7.25 5.49", "C 2.61 5.23 5.51", "C 1.88 7.66 5.82", "C 4.06 1.70 5.87", "C 1.15 2.08 6.21", "C 3.32 4.04 6.21", "C 2.61 6.45 6.42", "C 0.41 4.44 6.52", "C 4.06 6.85 6.78", "C 1.89 0.90 6.82", "C 3.34 1.30 7.19", "C 1.14 3.26 7.22", "C 0.40 5.65 7.43", "C 2.57 3.65 7.56", "C 1.89 6.06 7.66", "C 4.08 0.10 7.76", "C 1.18 0.48 8.09", "C 3.33 2.48 8.29", "C 2.55 4.91 8.42", "C 0.43 2.87 8.60", "C 1.93 7.21 8.62", "C 3.95 5.24 8.74", "C 3.36 7.63 9.01", "C 1.19 1.58 9.17", "C 0.38 4.19 9.50", "C 4.08 6.45 9.55", "C 1.70 4.95 9.68", "C 2.60 1.96 9.69", "C 1.24 6.53 9.71", "C 3.39 0.73 10.16", "C 0.50 1.00 10.38", "C 0.94 7.39 10.85", "C 1.87 4.32 11.05", "C 3.97 6.68 11.06", "C 2.28 2.71 11.11", "C 0.35 4.23 11.20", "C 3.16 7.86 11.54", "C 0.99 1.89 11.56", "C 3.99 5.44 11.89", "C 1.78 7.54 12.00", "C 0.21 3.06 12.15", "C 2.53 5.04 12.22", "C 3.16 2.72 12.48", "C 1.06 0.76 12.63", "C 3.93 0.34 12.85", "C 1.78 6.26 12.87", "C 0.33 5.86 13.20", "C 2.48 3.89 13.21", "C 3.18 1.52 13.49", "C 1.01 3.49 13.50", "C 3.95 7.07 13.83", "C 1.75 1.13 13.88", "C 2.50 6.66 14.17", "C 0.31 4.68 14.18", "C 1.02 2.33 14.49", "C 3.21 4.29 14.51", "C 3.93 1.92 14.80", "C 1.76 7.86 14.82", "C 0.31 7.47 15.14", "C 2.49 5.48 15.17", "C 3.21 3.11 15.48", "C 1.04 5.08 15.49", "C 3.93 0.71 15.77", "C 1.75 2.73 15.78", "C 2.48 0.30 16.09", "C 0.30 6.26 16.14", "C 3.21 5.88 16.48", "C 1.04 3.92 16.48", "C 1.75 1.51 16.69", "C 3.95 3.52 16.79", "C 0.30 1.11 17.05", "C 2.47 7.07 17.10", "C 1.02 6.66 17.46", "C 3.22 4.70 17.50", "C 3.96 2.31 17.70", "C 1.79 4.31 17.83", "C 2.47 1.90 17.94", "C 0.28 7.86 18.03", "C 3.18 7.49 18.37", "C 1.03 5.48 18.56", "C 1.81 3.06 18.69", "C 3.93 5.09 18.87", "C 2.43 0.75 18.89", "C 0.41 2.72 19.01", "C 1.00 0.33 19.28", "C 3.17 6.38 19.45", "C 3.98 3.77 19.77", "C 0.29 1.51 19.83", "C 2.66 3.01 19.95", "C 1.76 6.00 19.96", "C 3.12 1.43 19.98", "C 0.97 7.23 20.43"]}, "notes_on_the_results": {"doubts": ["Few or none of the search's random starts led straight to this form, so a lower one may well exist."]}, "run_times": ["search for the boundary's low forms, on Tersoff's potential for silicon (in LAMMPS) and the learned potential PET-MAD, 2 runs: 1,372 to 1,769 s each on 16 vCPUs (AMD EPYC, Intel Xeon).", "search for the boundary's low forms, on Kumagai's potential for silicon (in LAMMPS) and the learned potential PET-MAD, 2 runs: 1,391 to 1,841 s each on 16 vCPUs (Intel Xeon).", "r²SCAN relaxation of the bulk, in our DFT code (2 atoms): 4 s on 16 vCPUs (AMD EPYC).", "r²SCAN relaxation of one form of the boundary, with single points of it and of the perfect crystal, in our DFT code, 3 runs (124 atoms): 47 to 69 s each on 16 vCPUs (AMD EPYC, Intel Xeon).", "r²SCAN single points of the bicrystal and the perfect crystal, in our DFT code, 3 runs (124 atoms): 59 to 236 s each on 16 vCPUs (Intel Xeon).", "search for the weakest cut, on the learned potential PET-MAD (124 atoms): 131 s on 16 vCPUs (AMD EPYC).", "r²SCAN relaxation and single point of the cleaved cell, in our DFT code, 2 runs (88 to 124 atoms): 193 to 660 s each on 16 vCPUs (Intel Xeon).", "HSE06 relaxation of the bulk, in our DFT code (2 atoms): 16 s on 16 vCPUs (AMD EPYC).", "HSE06 single points of the bicrystal and the perfect crystal, in our DFT code (124 atoms): 30 s on one H100.", "HSE06 single point of the cleaved cell, in our DFT code (124 atoms): 28 s on one H100.", "PBEsol relaxation of the bulk, in our DFT code (2 atoms): 5 s on 16 vCPUs (AMD EPYC).", "PBEsol single points of the bicrystal and the perfect crystal, in our DFT code (124 atoms): 50 s on 16 vCPUs (Intel Xeon).", "PBEsol single point of the cleaved cell, in our DFT code (124 atoms): 61 s on 16 vCPUs (AMD EPYC).", "search for the perfect crystal's weakest flat cut, on the learned potential PET-MAD (88 atoms): 62 s on 8 vCPUs (AMD EPYC)."]}